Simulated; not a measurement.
{"formula": "Zr2Nb3W", "space_group": "R-3m", "property": "plasma frequency and Fermi velocity", "method": {"name": "r²SCAN", "program": "The DFT code and BoltzTraP2 26.3.1", "known_error": "In our tests on 28 metals, its plasma frequencies missed the measured ones by 13% in the median and were mostly too high, most of all in the magnets Fe and FeSn, at 1.7 and 2.6 times the measured."}, "notes": ["BoltzTraP2 interpolated the bands from 1313 irreducible k-points. The sums over the Fermi surface are at 300 K, without spin–orbit coupling. The plasma frequency is Drude's, unscreened. All electrons are taken to have one mean free path λ, which isn't calculated. Correlations that make electrons heavier are left out."], "values": {"plasma_frequency_eV": 4.6, "rms_fermi_velocity_1e5_m_per_s": 3.22, "resistivity_times_mean_free_path_1e-16_ohm_m2": 8.2, "lowest_plasma_frequency_eV": 4.45, "highest_plasma_frequency_eV": 4.88, "resistivity_times_mean_free_path_along_best_axis_1e-16_ohm_m2": 7.7, "resistivity_times_mean_free_path_along_worst_axis_1e-16_ohm_m2": 8.48}, "structure": {"cell": {"a": 5.547, "c": 13.311}, "sites": [["Zr", "6c", 0, 0, 0.3743], ["Nb", "9d", 0.5, 0, 0.5], ["W", "3a", 0, 0, 0]], "relaxed_in": "r²SCAN", "starting_structure": "a guess, made by putting other elements into another crystal's structure, and relaxing or resizing it with learned potentials"}, "ground_state": {"method": "r²SCAN", "program": "dft", "energy_above_hull_meV_per_atom": 54, "magnetic_order": "none"}, "notes_on_the_results": {"notes": ["The plasma frequency is 4.45 eV in the ab plane and 4.88 along c, with a root mean square of 4.60. On their own k-mesh, these sums have 1.54 states per eV and atom at the Fermi level.", "The resistivity times λ is 8.48 × 10⁻¹⁶ Ω m² in the ab plane and 7.70 along c, with a harmonic mean of 8.20."]}, "run_times": {"this_property": ["r²SCAN single point with band energies, 2 runs (6 atoms, 7×7×7 k-mesh): 13 s (bands at 77 k-points) and 17 s (bands at 189 k-points) on 4 vCPUs (AMD EPYC).", "r²SCAN single point with band energies, 5 runs (6 atoms, 7×7×7 k-mesh): from 7 s (bands at 489 k-points) to 15 s (bands at 1,313 k-points) on 16 vCPUs (AMD EPYC), summing to 51 s.", "BoltzTraP2, band interpolation and Boltzmann transport, 4 runs (6 atoms, 7 bands): from 6 s (77 irreducible k-points) to 12 s (1,313 irreducible k-points) on 4 vCPUs (AMD EPYC), summing to 31 s.", "Together these used 18 vCPU-minutes."]}}